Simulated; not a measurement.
{"formula": "CaY2Ge2", "space_group": "P4/mbm", "property": "plasma frequency and Fermi velocity", "method": {"name": "r²SCAN", "program": "The DFT code and BoltzTraP2 26.3.1", "known_error": "In our tests on 28 metals, its plasma frequencies missed the measured ones by 13% in the median and were mostly too high, most of all in the magnets Fe and FeSn, at 1.7 and 2.6 times the measured."}, "notes": ["BoltzTraP2 interpolated the bands from 224 irreducible k-points. The sums over the Fermi surface are at 300 K, without spin–orbit coupling. The plasma frequency is Drude's, unscreened. All electrons are taken to have one mean free path λ, which isn't calculated. Correlations that make electrons heavier are left out."], "values": {"plasma_frequency_eV": 2.03, "rms_fermi_velocity_1e5_m_per_s": 3.64, "resistivity_times_mean_free_path_1e-16_ohm_m2": 43.9, "lowest_plasma_frequency_eV": 2.01, "highest_plasma_frequency_eV": 2.05, "resistivity_times_mean_free_path_along_best_axis_1e-16_ohm_m2": 43.9, "resistivity_times_mean_free_path_along_worst_axis_1e-16_ohm_m2": 43.9}, "structure": {"cell": {"a": 7.576, "c": 4.309}, "sites": [["Ca", "2a", 0, 0, 0], ["Y", "4h", 0.1765, 0.6765, 0.5], ["Ge", "4g", 0.3814, 0.8814, 0]], "relaxed_in": "r²SCAN", "starting_structure": "a guess, made by putting other elements into another crystal's structure, and relaxing or resizing it with learned potentials"}, "ground_state": {"method": "r²SCAN", "program": "dft", "energy_above_hull_meV_per_atom": 88, "magnetic_order": "none"}, "notes_on_the_results": {"notes": ["The plasma frequency is 2.05 eV in the ab plane and 2.01 along c, with a root mean square of 2.03. On their own k-mesh, these sums have 0.30 states per eV and atom at the Fermi level."]}, "run_times": {"this_property": ["r²SCAN single point with band energies (10 atoms, 180 k-points, bands at 42 k-points): 17 s on 4 vCPUs (AMD EPYC).", "r²SCAN single point with band energies, 4 runs (10 atoms, 180 k-points): from 12 s (bands at 96 k-points) to 21 s (bands at 320 k-points) on 16 vCPUs (AMD EPYC), summing to 59 s.", "BoltzTraP2, band interpolation and Boltzmann transport, 3 runs (10 atoms, 5 bands): from 3 s (42 irreducible k-points) to 4 s (224 irreducible k-points) on 4 vCPUs (AMD EPYC), summing to 10 s.", "Together these used 18 vCPU-minutes."]}}